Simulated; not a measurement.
{"formula": "Y12Cr5C15", "space_group": "P-62m", "property": "magnetic ground state among collinear orders", "method": {"name": "r²SCAN", "program": "dft", "known_error": "On metals of V to Ni other than oxides and halides in our tests, it told rightly whether a magnet has a net moment or is an antiferromagnet in 82 of 96, made strong magnets' net moments 14% too large on average, and gave moments to 13 of 22 that have no magnetic order. Its competing phases and elements may have used any of our builds. Put on one zero, their energies agreed within 0.13 meV per atom in nine of ten, but about one magnetic run in fifty ended in another state."}, "notes": ["The moments are spins alone, and a site's is that within a sphere whose radius is about 0.4 of its atom's shortest bond.", "A label such as Cr2 counts that element's sites, in the structure's order.", "Plain r²SCAN's moments in the antiferromagnetic metals that we tested were about right where the measured ones are large, but 1 to 2 μB too high where those are about 2 μB or less. Plain r²SCAN also gives moments, small or large, to many metals that have no magnetic order."], "caution": "Some of these results are doubtful; see the notes after them.", "values": {"magnetic_order": "antiferromagnetic", "kind_of_order_is_decided_in_this_method": true, "net_moment_μB_per_formula_unit": 0.0, "site_moments_μB": {"Cr2": [0.42, -0.42], "C1": [0.06, -0.06]}, "list_of_orders": [{"order": "the ground state's order (spins opposed in all of the Cr2–Cr2 pairs at 5.07 Å and none at 8.37 Å)", "energy_meV_per_magnetic_atom": -8.8}, {"order": "spins opposed in none of the Cr2–Cr2 pairs at 5.07 Å and 2/3 at 8.37 Å (0.5 μB on Cr)", "energy_meV_per_magnetic_atom": -0.9}, {"order": "parallel spins (0.5 μB on Cr)", "energy_meV_per_magnetic_atom": 0}]}, "structure": {"cell": {"a": 10.53, "c": 5.073}, "sites": [["Y", "3f", 0.2062, 0, 0], ["Y", "3f", 0.5742, 0, 0], ["Y", "6k", 0.1859, 0.4562, 0.5], ["Cr", "2c", "1/3", "2/3", 0], ["Cr", "3g", 0.8568, 0, 0.5], ["C", "3g", 0.2058, 0, 0.5], ["C", "3g", 0.5505, 0, 0.5], ["C", "3g", 0.6781, 0, 0.5], ["C", "6j", 0.1958, 0.4751, 0]], "relaxed_in": "r²SCAN", "starting_structure": "a guess, made by putting other elements into another crystal's structure, and relaxing or resizing it with learned potentials"}, "ground_state": {"method": "r²SCAN", "program": "dft", "energy_above_hull_meV_per_atom": 0}, "notes_on_the_results": {"notes": ["By their coarse meshes of k-points, the list's energies can be several meV off.", "Spins are parallel out to 2.61 Å, and opposed in all of the Cr2–Cr2 pairs at 5.07 Å and in all at 5.71 Å. The spins form alternating (001) layers, 5.1 Å apart. DFT often gives a metal weak moments that the real one lacks, so this one's may not be real.", "This is the lowest state found from 17 collinear starts. The list's distances and energies, per magnetic atom, are from rougher runs with fewer k-points, on one structure close to the final one. With the two compared states relaxed and with the full k-points, this state lies 9.1 meV per magnetic atom below parallel spins. The atoms that count as magnetic here are 3/5 of the Cr."]}}